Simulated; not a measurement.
{"formula": "KLaZrO4", "space_group": "P-42_1m", "property": "Bader charges", "method": {"name": "r²SCAN, with Bader's analysis of the density", "program": "our DFT code", "known_error": "In our tests on over 100 crystals, our DFT code's and VASP's mean charges of an element differed by 0.01 e in the median, and by about 0.3 e at most, in perchlorates, where our DFT code's match a calculation with all the electrons."}, "notes": ["Sites are numbered by element in the order of the structure's list, and are given only where an element's atoms differ by 0.05 e or more.", "A Bader charge is not an oxidation state: in a salt it's usually smaller, and in an alloy it also counts how the atoms share the space.", "Our own script averages the atoms' charges, and gives any maximum of the density on a bond between two like atoms of a non-metal or metalloid to those atoms.", "The remaining notes are on the crystal's structure and ground state.", "The gap in r²SCAN is typically 20 to 30% too narrow, by our tests."], "structure": {"cell": {"a": 5.732, "c": 13.688}, "sites": [["K", "4e", 0.2388, 0.7388, 0.0858], ["La", "4e", 0.2305, 0.7305, 0.3994], ["Zr", "4e", 0.2443, 0.7443, 0.7522], ["O", "2c", 0, 0.5, 0.264], ["O", "2c", 0, 0.5, 0.6992], ["O", "4d", 0, 0, 0.2858], ["O", "4e", 0.2279, 0.7279, 0.8908], ["O", "4e", 0.3021, 0.8021, 0.5632]], "relaxed_in": "r²SCAN", "starting_structure": "a guess, made by putting other elements into another crystal's structure, and relaxing or resizing it with learned potentials"}, "values": {"mean_charges_e": {"K": 0.84, "La": 2.12, "Zr": 2.57, "O": -1.38}, "charges_of_unlike_sites_e": {"O1": -1.39, "O2": -1.4, "O3": -1.39, "O4": -1.34, "O5": -1.4}, "mean_basin_volumes_Å3": {"K": 20.2, "La": 18.6, "Zr": 10.6, "O": 15.7}}, "ground_state": {"method": "r²SCAN", "program": "our DFT code", "energy_above_hull_meV_per_atom": 3, "magnetic_order": "none"}, "run_times": {"this_property": ["Our DFT code, r²SCAN single point with Bader charges (28 atoms, 100 k-points): 81 s on 4 vCPUs (Intel Xeon)."]}}